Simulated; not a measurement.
{"material": "amorphous Ge₂₆Te₇₄", "family": "chalcogenide glasses", "design": {"Ge": 26, "As": 0, "Sb": 0, "Si": 0, "Ga": 0, "chalcogens": {"Te": 100}}, "nominal_atomic_percent": {"Ge": 26, "Te": 74.0}, "method": "One small cell of this glass, which a learned potential quenched from the melt. r²SCAN-D3 in the DFT code relaxed the atoms without spin, in a cell whose volume the potential had set, and HSE06 was run on the result. A gap lies between a cell's highest filled and lowest empty levels at Γ. The gap without tail states leaves about four orbitals per hundred atoms out of each band. The formation energy is from the elements' crystals, with no correction. The quench is many orders of magnitude faster than any real melt's, and the glass has no hydrogen or pores, so a deposited film may be denser or lighter. This composition may crystallise or unmix when it is really melted. In tests r²SCAN-D3 lowered the potential's resting cells by 20 to 75 meV/atom, so the potential's structures are approximate.", "check_against_measurements": "None of these values has been checked against measurements.", "atoms_in_the_cell": {"Ge": 21, "Te": 60}, "shows_crystalline_order": false, "formation_energy_ev_per_atom": 0.068, "r2scan_gap_ev": 0.569, "r2scan_gap_without_tail_states_ev": 0.894, "hse06_gap_ev": 0.842, "hse06_gap_without_tail_states_ev": 1.216, "relaxation": {"converged": true, "steps": 29, "energy_change_ev": -3.177, "largest_force_left_ev_per_angstrom": 0.028}, "structure_from_the_learned_potential": {"cubic_cell_side_angstrom": 14.215, "positions_angstrom": {"Ge": [[0.085, 1.091, 10.644], [8.756, 7.2, 10.923], [6.175, 3.896, 4.646], [10.808, 3.568, 9.883], [8.233, 10.432, 13.27], [6.06, 2.929, 0.872], [6.868, 6.753, 7.726], [6.304, 9.127, 2.347], [1.99, 8.473, 10.645], [1.17, 4.361, 0.83], [11.185, 1.498, 8.135], [10.405, 9.074, 13.514], [14.109, 3.997, 7.928], [2.734, 2.997, 3.526], [8.932, 11.835, 6.833], [7.506, 2.159, 11.267], [2.968, 10.946, 8.768], [7.5, 6.245, 0.707], [7.61, 13.891, 10.916], [10.425, 11.001, 10.237], [7.388, 0.964, 7.225]], "Te": [[12.93, 3.914, 14.173], [13.026, 7.208, 1.613], [6.201, 8.765, 13.927], [9.248, 10.845, 4.34], [12.12, 9.581, 11.608], [5.271, 0.593, 1.712], [1.161, 11.463, 5.469], [3.903, 8.416, 3.048], [2.638, 12.907, 13.716], [9.263, 6.205, 6.807], [8.07, 9.832, 10.542], [13.26, 0.428, 12.966], [13.608, 3.719, 10.558], [3.082, 12.714, 3.588], [0.774, 7.73, 12.858], [0.532, 10.028, 9.106], [7.804, 14.166, 0.378], [7.76, 3.065, 8.772], [9.692, 0.22, 6.128], [10.194, 13.499, 10.95], [2.75, 13.512, 8.255], [11.698, 9.697, 1.459], [9.941, 12.189, 0.697], [12.24, 3.24, 2.582], [11.252, 10.865, 7.797], [2.675, 5.813, 13.437], [1.243, 5.204, 3.311], [4.999, 4.833, 2.379], [6.562, 9.337, 7.295], [8.633, 3.459, 1.407], [2.698, 6.349, 9.252], [5.467, 3.24, 12.544], [12.774, 12.658, 4.984], [0.646, 8.895, 4.411], [9.841, 6.506, 13.313], [12.254, 8.652, 5.347], [13.252, 14.083, 8.584], [6.523, 13.14, 8.646], [2.993, 10.811, 1.6], [10.686, 6.431, 9.212], [2.671, 0.445, 10.767], [1.25, 1.391, 5.143], [0.479, 6.513, 7.621], [8.749, 3.98, 4.217], [2.147, 2.839, 7.278], [11.74, 6.293, 3.914], [6.284, 12.566, 12.794], [9.776, 2.962, 12.298], [13.469, 13.518, 2.47], [5.026, 5.5, 6.38], [3.932, 9.803, 6.595], [4.051, 10.093, 10.999], [2.196, 1.985, 1.11], [11.129, 0.682, 1.981], [6.764, 11.504, 3.397], [12.13, 3.304, 6.395], [8.213, 7.493, 2.979], [6.433, 6.204, 10.276], [5.585, 1.421, 5.369], [0.129, 12.107, 12.977]]}}, "structure_relaxed_by_dft": {"cubic_cell_side_angstrom": 14.215, "positions_angstrom": {"Ge": [[0.206, 0.82, 10.49], [8.835, 7.317, 10.857], [6.056, 4.273, 4.389], [10.728, 3.269, 9.416], [8.334, 10.502, 13.402], [6.21, 2.991, 0.967], [6.771, 6.956, 7.708], [6.361, 8.988, 2.495], [2.16, 8.529, 10.743], [0.91, 4.541, 1.184], [10.962, 0.735, 8.817], [10.52, 9.212, 13.462], [13.995, 3.919, 8.027], [2.299, 2.688, 3.582], [8.749, 11.771, 6.783], [7.653, 2.238, 11.285], [2.921, 10.835, 8.523], [7.617, 6.317, 0.586], [7.597, 14.013, 10.798], [10.559, 10.891, 10.025], [7.236, 1.144, 7.003]], "Te": [[12.633, 3.874, 0.524], [13.546, 7.585, 1.514], [6.18, 8.869, 14.06], [9.16, 11.297, 4.159], [12.304, 9.817, 11.622], [5.935, 0.659, 2.229], [0.46, 11.548, 5.63], [4.092, 7.941, 3.264], [2.903, 12.806, 0.067], [9.212, 6.466, 6.839], [8.158, 9.892, 10.624], [13.513, 0.061, 12.835], [13.707, 3.356, 10.604], [2.296, 12.594, 3.659], [1.732, 8.335, 13.37], [0.54, 9.921, 9.2], [7.782, 0.033, 0.143], [7.9, 3.106, 8.762], [9.735, 0.147, 6.537], [10.194, 13.415, 10.925], [2.708, 13.381, 7.897], [11.821, 9.872, 1.354], [10.076, 12.238, 0.524], [12.097, 3.161, 3.137], [11.1, 10.621, 7.498], [2.506, 5.713, 13.675], [1.328, 5.087, 3.746], [5.112, 5.206, 2.08], [6.42, 9.425, 6.944], [8.823, 3.462, 1.257], [2.667, 6.207, 9.582], [5.496, 2.944, 12.635], [12.282, 12.83, 4.165], [0.681, 8.878, 4.861], [10.11, 6.635, 13.086], [12.292, 8.216, 5.493], [13.317, 13.842, 8.447], [6.274, 13.479, 8.717], [3.092, 10.573, 1.858], [10.692, 6.734, 9.159], [2.813, 0.373, 10.342], [0.667, 1.177, 5.021], [0.444, 6.456, 7.973], [8.541, 3.541, 4.204], [1.87, 2.73, 7.03], [11.913, 6.375, 3.36], [6.29, 12.728, 12.658], [9.787, 3.051, 12.41], [14.077, 13.831, 2.279], [5.049, 5.314, 6.588], [3.73, 9.41, 6.434], [4.19, 10.19, 10.692], [2.24, 2.252, 1.012], [11.2, 0.481, 2.137], [6.507, 11.413, 3.478], [11.793, 3.589, 6.744], [8.533, 7.629, 2.773], [6.5, 6.336, 10.28], [4.612, 2.029, 4.68], [0.722, 11.956, 12.82]]}}, "run_times": ["a learned potential's quench at 0.5 K/ps in LAMMPS, 4 melts to a run, 4 runs (400 atoms): 6,241 to 7,500 s each on 4 vCPUs (AMD EPYC).", "a learned potential's quench of 6 small cells in LAMMPS (81 atoms): 251 s on 4 vCPUs (AMD EPYC).", "r²SCAN-D3 relaxation, 6 runs (80 to 81 atoms): 329 to 722 s each on 16 vCPUs (AMD EPYC, Intel Xeon).", "r²SCAN-D3 single point, 6 runs (80 to 81 atoms): 10 to 16 s each on 16 vCPUs (AMD EPYC).", "HSE06 single point, 6 runs (80 to 81 atoms): 29 to 68 s each on 16 vCPUs (AMD EPYC, Intel Xeon)."]}